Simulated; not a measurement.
{"material": "Pm-3m CoAl(110) on P6₃/mmc InGaO₃(11-20)", "family": "metals on semiconductors and insulators", "design": {"substrate": "InGaO3", "film": "CoAl", "fit": 1}, "method": "One abrupt interface between two stoichiometric slabs in vacuum, at 0 K, with the film strained to the substrate. Indices are on the axes of each space group's standard setting. Each crystal was relaxed beforehand in r²SCAN+rVV10 in VASP. The learned potential PET-MAD ranked its faces and endings, and with D3 chose the arrangement, and but for magnetic metals and some other magnets set the film's thinning and inner displacements and each slab's far face, which DFT holds as they are. r²SCAN+rVV10 in our DFT code (PAW, 480 eV, dipole correction) relaxed up to 6 Å on each side of the interface, and the same atoms of each slab alone, for up to three pairs of endings. The values are those of the pair with the highest work of separation less the cost of its two cuts, which is the potential's less what the bare slabs gain in DFT. Band edges are those of the unstrained bulk crystals in HSE06, plus any spin–orbit shift from r²SCAN in VASP, lined up by the atoms' potentials in each slab's middle, and followed to the interface along any field there.", "check_against_measurements": {"summary": "The barriers were compared with published measurements on 249 pairs, whatever face was measured and with a pair's two barriers related by its measured gap, and were 0.45 eV off for electrons and 0.53 for holes (root mean square), with the largest misses on wide gaps. Their differences between two substrates under one metal beat predicting none, though for electrons only narrowly without the gaps of over 5 eV, but those between two metals on one substrate didn't: they were 0.44 eV off against 0.38, though 70% of those measured at 0.2 eV or more had the right sign. The works were compared with those of 62 pairs, mostly from liquid drops on ceramics or glass and then raised by 28% (the median by which the solid metals' calculated surface energies exceed their liquids' measured surface tensions), and were 0.76 J/m² too high on average, most of all on nitrides, SiC and diamond, and their differences were worse than predicting none (1.04 against 0.54 J/m²). The dipole is unchecked. Where two metals' barriers were calculated to differ by 0.65 eV or more, the measured difference was typically a third of that, so a ranking of metals is the calculation's, and may not hold in real contacts. The 25 electron barriers that were calculated at 0.6 eV or less, with 1.5 eV or more for holes, were 0.5 eV too low on average. About a fifth of the library was added after this comparison: most of its magnets, ordered alloys and semimetals, every crystal of over 24 atoms, and those with Pr, Nd or a noble gas. Eleven electron barriers with those metals, seven of them Cr's, were then 0.77 eV off, or 0.43 without Cr on BN, which was 2.2 eV too low. Three more were stopped unfinished.", "properties": {"electron barrier": {"bar": "missed, with an error in a change of substrate of 0.63 eV, against a bar of 0.40 and 1.31 for predicting no change", "least_change_taken_as_resolved": "0.65 eV"}, "hole barrier": {"bar": "missed, with an error in a change of substrate of 0.80 eV, against a bar of 0.40 and 1.71 for predicting no change", "least_change_taken_as_resolved": "0.8 eV"}}, "failed": {"a barrier's change between two metals on one substrate": "an error of 0.44 eV, against a bar of 0.40 and 0.38 for predicting no change", "work of separation": "an error in a change of 1.04 J/m², against a bar of 0.45 and 0.54 for predicting no change"}}, "known_limit": "Against measurements of liquid metals on crystals with a gap, this method's works of separation did worse than predicting no change. They are those of ideal, clean faces, and can be many times the measured ones, above all on diamond, SiC and nitrides.", "warnings": ["Nothing tests how far the two crystals would react in time, or whether this interface could be grown. Other faces, endings or oxygen contents can give very different values."], "caution": "Some of these results are doubtful; see the notes after them.", "substrate": {"formula": "InGaO3", "space_group": "P6_3/mmc", "lattice_lengths_A": [3.322, 3.322, 12.027], "face": "(11-20)", "cells_in_the_ending": 1, "outer_planes_before_relaxing": "In₂Ga₂O₆, In₂Ga₂O₆ at 1.7 Å", "on_the_relaxed_bare_face": "each element's outermost atom lies at a depth of 0.0 Å for O, 0.2 Å for In and 0.3 Å for Ga", "hse06_gap_eV": 3.3, "r2scan_rvv10_gap_without_spin_orbit_coupling_eV": 2.19, "spin_orbit_coupling_included": true, "bare_ionisation_energy_eV": 7.21, "bare_electron_affinity_eV": 3.91}, "film": {"formula": "CoAl", "space_group": "Pm-3m", "lattice_lengths_A": [2.817, 2.817, 2.817], "face": "(110)", "cells_in_the_ending": 1, "outer_planes_before_relaxing": "CoAl, CoAl at 2.0 Å", "on_the_relaxed_bare_face": "each element's outermost atom lies at a depth of 0.0 Å for Al and 0.2 Å for Co", "note": "The lattice lengths are the unstrained crystal's, and the bare levels the strained film's.", "bare_work_function_eV": 4.97}, "fit": "6 cells of CoAl(110) on 1 of InGaO₃(11-20), with [001] along [1-100], in 69.2 Å² and 182 atoms; the film is strained by +2.1% and +0.7% in the plane and −0.4% along its normal", "values": {"electron_barrier_eV": 0.25, "hole_barrier_eV": 3.05, "work_of_separation_J_per_m2": 1.96, "shortest_distance_across_A": 1.82, "interface_dipole_eV": 0.81}, "standard_errors": {"electron_barrier_eV": 0.2, "hole_barrier_eV": 0.2, "interface_dipole_eV": 0.2}, "definitions": {"electron_barrier_eV": "The substrate's conduction edge less the Fermi level.", "hole_barrier_eV": "The Fermi level less the substrate's valence edge.", "work_of_separation_J_per_m2": "The energy to part the interface into two relaxed slabs, with the film still strained.", "shortest_distance_across_A": "The shortest distance between an atom of the substrate and one of the film.", "interface_dipole_eV": "How far joining raises the film's levels against the substrate's, from where a common vacuum level puts them.", "standard_errors": "Rough allowances for tied endings, a field in a slab, charge in r²SCAN's bands or a semimetal's gap on the k-mesh. They aren't statistical, and leave out the method's own error."}, "search": ["the learned potential PET-MAD, with D3's dispersion, relaxed 32 placings, and has a work of separation of 2.02 J/m² for this one", "InGaO₃ ends, before relaxing and in one cell of its face, in In₂Ga₂O₆, In₂Ga₂O₆ at 1.7 Å", "CoAl ends, before relaxing and in one cell of its face, in CoAl, CoAl at 2.0 Å"], "other_endings": [], "bonding": "shortest distance across 1.82 Å (Al–O, the film's atom first); contacts within 1.17 times their covalent radii and 0.7 Å of both atoms' shortest: Al–O 4.3 per nm² at 1.82–1.98 Å, Co–O 4.3 per nm² at 2.00–2.07 Å, Co–In 2.9 per nm² at 2.51 Å, Co–Ga 2.9 per nm² at 2.60–2.63 Å, Al–Ga 1.4 per nm² at 2.63 Å, Al–In 2.9 per nm² at 2.75 Å", "structure": {"cell_A": [[5.753, 0.0, 0.0], [0.0, 12.027, 0.0], [0.0, 0.0, 43.2]], "symbols": "In In Ga Ga O O O O O O In In Ga Ga O O O O O O In In Ga Ga O O O O O O In In Ga Ga O O O O O O In In Ga Ga O O O O O O In In Ga Ga O O O O O O In In Ga Ga O O O O O O In In Ga Ga O O O O O O In In Ga Ga O O O O O O In In Ga Ga O O O O O O In In Ga Ga O O O O O O Co Al Co Al Co Al Co Al Co Al Co Al Co Al Co Al Co Al Co Al Co Al Co Al Co Al Co Al Co Al Co Al Co Al Co Al Co Al Co Al Co Al Co Al Co Al Co Al Co Al Co Al Co Al Co Al Co Al Co Al Co Al Co Al Co Al Co Al Co Al Co Al", "substrate_atoms": 110, "positions_from_the_learned_potential_A": [[5.73, 11.67, 7.45], [0.03, 5.65, 7.45], [4.19, 2.96, 7.53], [1.57, 8.97, 7.53], [0.24, 3.33, 7.35], [5.51, 9.35, 7.35], [4.14, 1.07, 7.29], [1.91, 10.85, 7.25], [1.61, 7.08, 7.29], [3.85, 4.84, 7.24], [2.87, 0.06, 8.87], [2.88, 6.08, 8.87], [1.09, 2.98, 8.98], [4.67, 9.0, 8.98], [2.98, 2.9, 8.99], [2.77, 8.91, 8.99], [0.97, 1.01, 8.89], [4.65, 10.97, 9.15], [4.79, 7.02, 8.89], [1.11, 4.96, 9.15], [5.74, 0.05, 10.66], [0.01, 6.07, 10.66], [3.88, 3.02, 10.68], [1.87, 9.03, 10.68], [0.05, 2.94, 10.61], [5.7, 8.95, 10.61], [3.82, 1.06, 10.66], [1.88, 10.99, 10.61], [1.93, 7.07, 10.66], [3.88, 4.97, 10.61], [2.88, 0.0, 12.3], [2.88, 6.01, 12.3], [0.96, 3.01, 12.3], [4.79, 9.02, 12.3], [2.88, 3.01, 12.3], [2.88, 9.02, 12.3], [0.96, 1.05, 12.3], [4.79, 10.98, 12.3], [4.79, 7.07, 12.3], [0.96, 4.96, 12.3], [5.75, 0.0, 13.96], [5.75, 6.01, 13.96], [3.84, 3.01, 13.96], [1.92, 9.02, 13.96], [5.75, 3.01, 13.96], [5.75, 9.02, 13.96], [3.84, 1.05, 13.96], [1.92, 10.98, 13.96], [1.92, 7.07, 13.96], [3.84, 4.96, 13.96], [2.88, 0.0, 15.62], [2.88, 6.01, 15.62], [0.96, 3.01, 15.62], [4.79, 9.02, 15.62], [2.88, 3.01, 15.62], [2.88, 9.02, 15.62], [0.96, 1.05, 15.62], [4.79, 10.98, 15.62], [4.79, 7.07, 15.62], [0.96, 4.96, 15.62], [5.75, 0.0, 17.28], [5.75, 6.01, 17.28], [3.84, 3.01, 17.28], [1.92, 9.02, 17.28], [5.75, 3.01, 17.28], [5.75, 9.02, 17.28], [3.84, 1.05, 17.28], [1.92, 10.98, 17.28], [1.92, 7.07, 17.28], [3.84, 4.96, 17.28], [2.88, 0.0, 18.94], [2.88, 6.01, 18.94], [0.96, 3.01, 18.94], [4.79, 9.02, 18.94], [2.88, 3.01, 18.94], [2.88, 9.02, 18.94], [0.96, 1.05, 18.94], [4.79, 10.98, 18.94], [4.79, 7.07, 18.94], [0.96, 4.96, 18.94], [5.75, 11.99, 20.58], [5.75, 6.05, 20.58], [3.83, 3.01, 20.52], [1.93, 9.02, 20.59], [5.71, 3.01, 20.55], [5.74, 9.02, 20.66], [3.85, 1.02, 20.62], [1.92, 10.97, 20.62], [1.92, 7.07, 20.62], [3.85, 4.99, 20.62], [2.89, 11.99, 22.27], [2.89, 6.06, 22.27], [0.89, 3.01, 22.18], [4.87, 9.02, 22.39], [2.77, 3.0, 22.07], [2.97, 9.02, 22.22], [0.98, 1.07, 22.2], [4.84, 11.04, 22.38], [4.85, 7.0, 22.38], [0.98, 4.95, 22.2], [0.01, 0.27, 23.87], [0.01, 5.73, 23.87], [3.68, 3.01, 23.66], [2.02, 9.02, 23.88], [5.57, 3.01, 23.77], [0.13, 9.03, 23.99], [3.62, 1.15, 23.95], [2.03, 10.96, 23.93], [2.02, 7.08, 23.94], [3.62, 4.87, 23.95], [3.51, 11.03, 35.81], [4.95, 1.01, 35.96], [3.51, 1.0, 33.89], [4.95, 11.02, 33.93], [3.51, 11.02, 31.94], [4.95, 1.0, 31.95], [3.52, 1.0, 29.99], [4.95, 11.02, 29.96], [3.47, 11.03, 28.01], [4.93, 1.01, 28.01], [3.56, 1.15, 25.96], [4.91, 11.01, 26.12], [3.51, 7.02, 35.81], [4.95, 9.02, 35.96], [3.51, 9.02, 33.89], [4.95, 7.02, 33.93], [3.51, 7.02, 31.94], [4.95, 9.02, 31.95], [3.5, 9.02, 29.97], [4.95, 7.02, 29.96], [3.47, 7.01, 28.01], [4.94, 9.02, 28.01], [3.46, 9.02, 26.12], [4.91, 7.03, 26.12], [3.51, 3.01, 35.81], [4.95, 5.02, 35.96], [3.51, 5.01, 33.89], [4.95, 3.01, 33.93], [3.51, 3.01, 31.94], [4.95, 5.01, 31.95], [3.52, 5.01, 29.99], [4.96, 3.01, 29.99], [3.56, 3.01, 28.02], [4.93, 5.0, 28.01], [3.56, 4.86, 25.96], [5.26, 3.01, 25.76], [0.64, 11.03, 35.81], [2.07, 1.01, 35.96], [0.64, 1.0, 33.89], [2.07, 11.02, 33.93], [0.64, 11.02, 31.94], [2.07, 1.0, 31.95], [0.64, 1.0, 29.98], [2.07, 11.02, 29.98], [0.66, 11.01, 28.02], [2.12, 1.01, 27.99], [0.62, 0.96, 26.19], [2.12, 11.1, 25.75], [0.64, 7.02, 35.81], [2.07, 9.02, 35.96], [0.64, 9.02, 33.89], [2.07, 7.02, 33.93], [0.64, 7.02, 31.94], [2.07, 9.02, 31.95], [0.64, 9.02, 29.98], [2.07, 7.02, 29.98], [0.65, 7.03, 28.02], [2.03, 9.02, 27.94], [0.48, 9.02, 25.98], [2.12, 6.94, 25.75], [0.64, 3.01, 35.81], [2.07, 5.02, 35.96], [0.64, 5.01, 33.89], [2.07, 3.01, 33.93], [0.64, 3.01, 31.94], [2.07, 5.01, 31.95], [0.64, 5.01, 29.98], [2.08, 3.01, 29.97], [0.64, 3.01, 28.05], [2.11, 5.01, 28.0], [0.62, 5.06, 26.19], [2.07, 3.01, 26.11]], "relaxed_positions_A": [[5.73, 11.67, 7.45], [0.03, 5.65, 7.45], [4.19, 2.96, 7.53], [1.57, 8.97, 7.53], [0.24, 3.33, 7.35], [5.51, 9.35, 7.35], [4.14, 1.07, 7.29], [1.91, 10.85, 7.25], [1.61, 7.08, 7.29], [3.85, 4.84, 7.24], [2.87, 0.06, 8.87], [2.88, 6.08, 8.87], [1.09, 2.98, 8.98], [4.67, 9.0, 8.98], [2.98, 2.9, 8.99], [2.77, 8.91, 8.99], [0.97, 1.01, 8.89], [4.65, 10.97, 9.15], [4.79, 7.02, 8.89], [1.11, 4.96, 9.15], [5.74, 0.05, 10.66], [0.01, 6.07, 10.66], [3.88, 3.02, 10.68], [1.87, 9.03, 10.68], [0.05, 2.94, 10.61], [5.7, 8.95, 10.61], [3.82, 1.06, 10.66], [1.88, 10.99, 10.61], [1.93, 7.07, 10.66], [3.88, 4.97, 10.61], [2.88, 0.0, 12.3], [2.88, 6.01, 12.3], [0.96, 3.01, 12.3], [4.79, 9.02, 12.3], [2.88, 3.01, 12.3], [2.88, 9.02, 12.3], [0.96, 1.05, 12.3], [4.79, 10.98, 12.3], [4.79, 7.07, 12.3], [0.96, 4.96, 12.3], [5.75, 0.0, 13.96], [5.75, 6.01, 13.96], [3.84, 3.01, 13.96], [1.92, 9.02, 13.96], [5.75, 3.01, 13.96], [5.75, 9.02, 13.96], [3.84, 1.05, 13.96], [1.92, 10.98, 13.96], [1.92, 7.07, 13.96], [3.84, 4.96, 13.96], [2.88, 0.0, 15.62], [2.88, 6.01, 15.62], [0.96, 3.01, 15.62], [4.79, 9.02, 15.62], [2.88, 3.01, 15.62], [2.88, 9.02, 15.62], [0.96, 1.05, 15.62], [4.79, 10.98, 15.62], [4.79, 7.07, 15.62], [0.96, 4.96, 15.62], [5.75, 0.0, 17.28], [5.75, 6.01, 17.28], [3.84, 3.01, 17.28], [1.92, 9.02, 17.28], [5.75, 3.01, 17.28], [5.75, 9.02, 17.28], [3.84, 1.05, 17.28], [1.92, 10.98, 17.28], [1.92, 7.07, 17.28], [3.84, 4.96, 17.28], [2.88, 0.0, 18.94], [2.88, 6.01, 18.94], [0.96, 3.01, 18.94], [4.79, 9.02, 18.94], [2.88, 3.01, 18.94], [2.88, 9.02, 18.94], [0.96, 1.05, 18.94], [4.79, 10.98, 18.94], [4.79, 7.07, 18.94], [0.96, 4.96, 18.94], [5.75, 11.98, 20.6], [5.75, 6.06, 20.6], [3.83, 3.01, 20.53], [1.93, 9.02, 20.61], [5.71, 3.01, 20.54], [5.74, 9.02, 20.65], [3.85, 1.02, 20.61], [1.92, 10.97, 20.61], [1.92, 7.07, 20.61], [3.85, 4.99, 20.61], [2.89, 11.99, 22.28], [2.89, 6.05, 22.28], [0.88, 3.01, 22.17], [4.88, 9.02, 22.4], [2.76, 3.01, 22.05], [2.97, 9.02, 22.22], [0.97, 1.07, 22.19], [4.85, 11.03, 22.37], [4.85, 7.02, 22.37], [0.97, 4.94, 22.19], [0.0, 0.29, 23.88], [0.0, 5.72, 23.88], [3.66, 3.01, 23.65], [2.06, 9.02, 23.91], [5.55, 3.01, 23.75], [0.16, 9.02, 23.98], [3.63, 1.15, 23.92], [2.01, 10.97, 23.94], [2.01, 7.07, 23.94], [3.63, 4.86, 23.92], [3.51, 11.03, 35.84], [4.95, 1.01, 35.98], [3.51, 1.0, 33.92], [4.95, 11.02, 33.96], [3.51, 11.03, 31.97], [4.95, 1.0, 31.98], [3.52, 1.0, 30.01], [4.95, 11.02, 29.98], [3.47, 11.03, 28.03], [4.93, 1.01, 28.03], [3.58, 1.15, 25.99], [4.91, 11.02, 26.16], [3.51, 7.02, 35.84], [4.95, 9.02, 35.98], [3.51, 9.02, 33.92], [4.95, 7.02, 33.96], [3.51, 7.02, 31.97], [4.95, 9.02, 31.98], [3.5, 9.02, 29.99], [4.95, 7.02, 29.98], [3.47, 7.01, 28.03], [4.94, 9.02, 28.03], [3.46, 9.02, 26.13], [4.91, 7.02, 26.16], [3.51, 3.01, 35.84], [4.95, 5.02, 35.98], [3.51, 5.01, 33.92], [4.95, 3.01, 33.96], [3.51, 3.01, 31.97], [4.95, 5.01, 31.98], [3.52, 5.01, 30.01], [4.96, 3.01, 30.01], [3.56, 3.01, 28.04], [4.93, 5.0, 28.03], [3.58, 4.86, 25.99], [5.3, 3.01, 25.71], [0.64, 11.03, 35.84], [2.07, 1.01, 35.98], [0.64, 1.0, 33.92], [2.07, 11.02, 33.96], [0.64, 11.03, 31.97], [2.07, 1.0, 31.98], [0.64, 1.0, 30.0], [2.07, 11.02, 30.0], [0.66, 11.0, 28.04], [2.12, 1.01, 28.01], [0.63, 0.96, 26.22], [2.13, 11.11, 25.76], [0.64, 7.02, 35.84], [2.07, 9.02, 35.98], [0.64, 9.02, 33.92], [2.07, 7.02, 33.96], [0.64, 7.02, 31.97], [2.07, 9.02, 31.98], [0.64, 9.02, 30.0], [2.07, 7.02, 30.0], [0.66, 7.04, 28.04], [2.03, 9.02, 27.95], [0.46, 9.02, 25.95], [2.13, 6.93, 25.76], [0.64, 3.01, 35.84], [2.07, 5.02, 35.98], [0.64, 5.01, 33.92], [2.07, 3.01, 33.96], [0.64, 3.01, 31.97], [2.07, 5.01, 31.98], [0.64, 5.01, 30.0], [2.09, 3.01, 29.99], [0.64, 3.01, 28.07], [2.12, 5.01, 28.01], [0.63, 5.06, 26.22], [2.07, 3.01, 26.13]], "largest_force_eV_per_A": 0.018}, "notes_on_the_results": {"warnings": ["The Fermi level has reached r²SCAN's own conduction band, whose carriers hold it back, so the barriers are less sure. The edges are read just behind the relaxed atoms."]}, "run_times": ["structure search with the learned potential PET-MAD and D3 (182 atoms): 541 s on 16 vCPUs (AMD EPYC).", "r²SCAN+rVV10 potentials and edges of a bulk crystal in our DFT code (10 atoms): 6 s on 16 vCPUs (AMD EPYC).", "HSE06 band edges of a bulk crystal in our DFT code (10 atoms): 8 s on 16 vCPUs (AMD EPYC).", "r²SCAN+rVV10 relaxation of a slab in our DFT code, 3 runs (72 to 182 atoms): 59 to 626 s each on 16 vCPUs (Intel Xeon).", "r²SCAN+rVV10 single point of a slab in our DFT code (182 atoms): 305 s on 60 vCPUs (Intel Xeon).", "r²SCAN+rVV10 single point of a slab in our DFT code, 2 runs (72 to 110 atoms): 93 to 169 s each on 16 vCPUs (Intel Xeon)."]}